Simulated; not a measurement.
{"formula": "AlPSe4", "space_group": "P-42c", "property": "surface energy and band edges", "of": {"face": "(1 0 3)", "terminations": ["half a plane of Se, with Al at 0.37 Å, half a plane of Se at 1.24 Å, P (out of AlP2) at 1.72 Å, half a plane of Se at 2.21 Å, 2 Se at 2.73 Å, Al at 3.07 Å, half a plane of Se at 3.45 Å and 2 Se at 3.90 Å beneath it as cut", "half a plane of Se, with half a plane of Se at 1.10 Å, AlP (out of AlP2) at 1.66 Å, half a plane of Se at 2.21 Å, 2 Se at 2.66 Å, half a plane of Se at 3.32 Å and 2 Se at 3.83 Å beneath it as cut"]}, "method": {"name": "r²SCAN+rVV10 on a slab", "program": "dft"}, "notes": ["The cut isn't flat, but goes round some atoms.", "The cut breaks 1.6 Al–Se (2.40 Å) bonds per nm², for the two new faces together.", "The slab's two sides differ, so its energy and stress are their means, and any pair of numbers is in the order of the terminations.", "The slab is bare and stoichiometric. A learned potential (PET-OMat) chose its cut.", "The remaining notes are on the crystal's structure and ground state.", "The gap in r²SCAN+rVV10 is typically 20 to 30% too narrow, by our tests."], "caution": "Some of these results are doubtful; see the notes after them.", "structure": {"cell": {"a": 6.046, "c": 9.042}, "sites": [["Al", "2a", 0, 0, 0.25], ["P", "2b", 0.5, 0, 0.25], ["Se", "8n", 0.2048, 0.271, 0.6134]], "relaxed_in": "r²SCAN+rVV10", "starting_structure": "a guess, made by putting other elements into another crystal's structure, and relaxing or resizing it with learned potentials", "slab": {"atoms": 72, "thickness_A": 16.2, "surface_cell": {"a": 6.05, "b": 20.27, "gamma": 90.0}}}, "values": {"mean_surface_energy_J_per_m2": null, "ionisation_energy_eV": null, "electron_affinity_eV": null}, "ground_state": {"method": "r²SCAN+rVV10", "program": "dft", "energy_above_hull_meV_per_atom": 0, "magnetic_order": "none"}, "notes_on_the_results": {"notes": ["As cut, the slab has an electric field inside, from a polar cut or from charge that passes between its sides, and it wasn't relaxed. Another termination of this face needn't have one. Such a field tilts a slab's levels, and makes its energy depend on its thickness. So its figures are unreliable, and none is given as a value."], "on_the_method": {"known_error": "None applies, since it gives no value."}}, "run_times": {"this_property": ["The learned potential PET-OMat, first guess at the structure, which DFT may not use (12 atoms): 8 s on 4 vCPUs (Intel Xeon).", "The learned potential PET-OMat, screening and relaxations of candidate slabs, 2 runs (at most 128 atoms): 3.0 min (1 face) and 6.5 min (12 faces) on 16 vCPUs (AMD EPYC).", "r²SCAN+rVV10 relaxation in a fixed cell, 5 runs (cell with vacuum): from 14 s (36 atoms, 9 k-points, 2 steps) to 5.0 min (72 atoms, 8 k-points, 10 steps) on 16 vCPUs (AMD EPYC), summing to 9.3 min.", "r²SCAN+rVV10 single point, 5 runs: from 13 s (12 atoms, 36 k-points) to 31 s (24 atoms, 16 k-points, cell with vacuum) on 4 vCPUs, summing to 1.7 min.", "r²SCAN+rVV10 single point, 9 runs: from 15 s (36 atoms, 16 k-points, cell with vacuum) to 5.0 min (72 atoms, 27 k-points, cell with vacuum) on 16 vCPUs (AMD EPYC), summing to 16 min.", "r²SCAN+rVV10 single point with band energies, 2 runs (bands at 11 k-points, cell with vacuum): 26 s (36 atoms, 16 k-points) and 4.5 min (72 atoms, 27 k-points) on 16 vCPUs (AMD EPYC).", "r²SCAN+rVV10 single point with band energies (12 atoms, 32 k-points, bands at 1 k-point): 9 s on 4 vCPUs (Intel Xeon).", "HSE06 single point with band energies (12 atoms, 32 k-points, bands at 2 k-points): 41 s on 16 vCPUs (AMD EPYC).", "HSE06 single point, 2 runs (4 k-points, cell with vacuum): 21 s (24 atoms) and 4.8 min (48 atoms) on 16 vCPUs (AMD EPYC).", "Together these used 12 vCPU-hours.", "These runs were for 3 cuts of its faces together."]}}